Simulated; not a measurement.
{"material": "P6/mmm YSi₂(10-10) on Ia-3d Y₃Al₅O₁₂(100)", "family": "metals on semiconductors and insulators", "design": {"substrate": "Y3Al5O12", "film": "YSi2 P6/mmm", "fit": 1}, "method": "One abrupt interface between two stoichiometric slabs in vacuum, at 0 K, with the film strained to the substrate. Indices are on the axes of each space group's standard setting. Each crystal was relaxed beforehand in r²SCAN+rVV10 in VASP. The learned potential PET-MAD ranked its faces and endings, and with D3 chose the arrangement, and but for magnetic metals and some other magnets set the film's thinning and inner displacements and each slab's far face, which DFT holds as they are. r²SCAN+rVV10 in our DFT code (PAW, 480 eV, dipole correction) relaxed up to 6 Å on each side of the interface, and the same atoms of each slab alone, for up to three pairs of endings. The values are those of the pair with the highest work of separation less the cost of its two cuts, which is the potential's less what the bare slabs gain in DFT. Band edges are those of the unstrained bulk crystals in HSE06, plus any spin–orbit shift from r²SCAN in VASP, lined up by the atoms' potentials in each slab's middle, and followed to the interface along any field there.", "check_against_measurements": {"summary": "The barriers were compared with published measurements on 249 pairs, whatever face was measured and with a pair's two barriers related by its measured gap, and were 0.45 eV off for electrons and 0.53 for holes (root mean square), with the largest misses on wide gaps. Their differences between two substrates under one metal beat predicting none, though for electrons only narrowly without the gaps of over 5 eV, but those between two metals on one substrate didn't: they were 0.44 eV off against 0.38, though 70% of those measured at 0.2 eV or more had the right sign. The works were compared with those of 62 pairs, mostly from liquid drops on ceramics or glass and then raised by 28% (the median by which the solid metals' calculated surface energies exceed their liquids' measured surface tensions), and were 0.76 J/m² too high on average, most of all on nitrides, SiC and diamond, and their differences were worse than predicting none (1.04 against 0.54 J/m²). The dipole is unchecked. Where two metals' barriers were calculated to differ by 0.65 eV or more, the measured difference was typically a third of that, so a ranking of metals is the calculation's, and may not hold in real contacts. The 25 electron barriers that were calculated at 0.6 eV or less, with 1.5 eV or more for holes, were 0.5 eV too low on average. About a fifth of the library was added after this comparison: most of its magnets, ordered alloys and semimetals, every crystal of over 24 atoms, and those with Pr, Nd or a noble gas. Eleven electron barriers with those metals, seven of them Cr's, were then 0.77 eV off, or 0.43 without Cr on BN, which was 2.2 eV too low. Three more were stopped unfinished.", "properties": {"electron barrier": {"bar": "missed, with an error in a change of substrate of 0.63 eV, against a bar of 0.40 and 1.31 for predicting no change", "least_change_taken_as_resolved": "0.65 eV"}, "hole barrier": {"bar": "missed, with an error in a change of substrate of 0.80 eV, against a bar of 0.40 and 1.71 for predicting no change", "least_change_taken_as_resolved": "0.8 eV"}}, "failed": {"a barrier's change between two metals on one substrate": "an error of 0.44 eV, against a bar of 0.40 and 0.38 for predicting no change", "work of separation": "an error in a change of 1.04 J/m², against a bar of 0.45 and 0.54 for predicting no change"}}, "known_limit": "Against measurements of liquid metals on crystals with a gap, this method's works of separation did worse than predicting no change. They are those of ideal, clean faces, and can be many times the measured ones, above all on diamond, SiC and nitrides.", "warnings": ["Only those faces of Y₃Al₅O₁₂ that have small cells were tried, so it may have one of lower energy.", "Nothing tests how far the two crystals would react in time, or whether this interface could be grown. Other faces, endings or oxygen contents can give very different values."], "caution": "Some of these results are doubtful; see the notes after them.", "substrate": {"formula": "Y3Al5O12", "space_group": "Ia-3d", "lattice_lengths_A": [11.98, 11.98, 11.98], "face": "(100)", "cells_in_the_ending": 1, "outer_planes_before_relaxing": "YAlO, O₃ at 0.6 Å, O₈ at 1.3 Å, Y₄Al₈ at 1.8 Å (the cut goes through a plane of Y₂Al₂O₄, and leaves it partly filled, with YAlO)", "on_the_relaxed_bare_face": "each element's outermost atom lies at a depth of 0.0 Å for O, 0.3 Å for Y and 0.6 Å for Al", "hse06_gap_eV": 6.25, "r2scan_rvv10_gap_without_spin_orbit_coupling_eV": 5.06, "spin_orbit_coupling_included": true, "bare_ionisation_energy_eV": 7.69, "bare_electron_affinity_eV": 1.44}, "film": {"formula": "YSi2", "space_group": "P6/mmm", "lattice_lengths_A": [4.067, 4.067, 3.975], "face": "(10-10)", "cells_in_the_ending": 1, "outer_planes_before_relaxing": "Si, Y at 1.2 Å, Si at 2.3 Å", "on_the_relaxed_bare_face": "each element's outermost atom lies at a depth of 0.0 Å for Si and 1.1 Å for Y", "note": "The lattice lengths are the unstrained crystal's, and the bare levels the strained film's.", "bare_work_function_eV": 4.58}, "fit": "9 cells of YSi₂(10-10) on 1 of Y₃Al₅O₁₂(100), with [1-210] along [001], in 143.5 Å² and 388 atoms; the film is strained by +0.5% and −1.8% in the plane and +1.5% along its normal", "values": {"electron_barrier_eV": 1.48, "hole_barrier_eV": 4.76, "work_of_separation_J_per_m2": 1.35, "shortest_distance_across_A": 1.7, "interface_dipole_eV": 1.66}, "standard_errors": {}, "definitions": {"electron_barrier_eV": "The substrate's conduction edge less the Fermi level.", "hole_barrier_eV": "The Fermi level less the substrate's valence edge.", "work_of_separation_J_per_m2": "The energy to part the interface into two relaxed slabs, with the film still strained.", "shortest_distance_across_A": "The shortest distance between an atom of the substrate and one of the film.", "interface_dipole_eV": "How far joining raises the film's levels against the substrate's, from where a common vacuum level puts them."}, "search": ["the learned potential PET-MAD, with D3's dispersion, relaxed 32 placings, and has a work of separation of 1.37 J/m² for this one", "Y₃Al₅O₁₂ ends, before relaxing and in one cell of its face, in YAlO, O₃ at 0.6 Å, O₈ at 1.3 Å, Y₄Al₈ at 1.8 Å (the cut goes through a plane of Y₂Al₂O₄, and leaves it partly filled, with YAlO)", "YSi₂ ends, before relaxing and in one cell of its face, in Si, Y at 1.2 Å, Si at 2.3 Å"], "other_endings": [], "bonding": "shortest distance across 1.70 Å (Si–O, the film's atom first); contacts within 1.17 times their covalent radii and 0.7 Å of both atoms' shortest: Si–O 3.5 per nm² at 1.70–1.90 Å, Y–O 1.4 per nm² at 2.24–2.30 Å, Si–Al 2.1 per nm² at 2.42–2.61 Å, Y–Al 0.7 per nm² at 3.01 Å, Si–Y 2.8 per nm² at 3.09–3.48 Å, Y–Y 0.7 per nm² at 3.43 Å", "structure": {"cell_A": [[11.98, 0.0, 0.0], [0.0, 11.98, 0.0], [0.0, 0.0, 50.4]], "symbols": "O Y Al O O O O O O O O O O O Y Y Y Y Al Al Al Al Al Al Al Al O O O O O O O O O O O O Y Y Al Al O O O O O O O O O O O O Y Y Y Y Al Al Al Al Al Al Al Al O O O O O O O O O O O O Y Y Al Al O O O O O O O O O O O O Y Y Y Y Al Al Al Al Al Al Al Al O O O O O O O O O O O O Y Y Al Al O O O O O O O O O O O O Y Y Y Y Al Al Al Al Al Al Al Al O O O O O O O O O O O O Y Y Al Al O O O O O O O O O O O O Y Y Y Y Al Al Al Al Al Al Al Al O O O O O O O O O O O O Y Y Al Al O O O O O O O O O O O O Y Y Y Y Al Al Al Al Al Al Al Al O O O O O O O O O O O O Y Y Al Al O O O O O O O O O O O O Y Y Y Y Al Al Al Al Al Al Al Al O O O O O O O O O O O Y Al O Si Y Si Si Y Si Si Y Si Si Y Si Si Y Si Si Y Si Si Y Si Si Y Si Si Y Si Si Y Si Si Y Si Si Y Si Si Y Si Si Y Si Si Y Si Si Y Si Si Y Si Si Y Si Si Y Si Si Y Si Si Y Si Si Y Si Si Y Si Si Y Si Si Y Si Si Y Si Si Y Si Si Y Si Si Y Si Si Y Si Si Y Si Si Y Si Si Y Si Si Y Si Si Y Si Si Y Si", "substrate_atoms": 280, "positions_from_the_learned_potential_A": [[3.44, 8.16, 7.42], [3.05, 6.22, 7.7], [8.24, 7.06, 8.08], [5.26, 6.11, 8.07], [0.71, 5.68, 8.01], [6.47, 0.23, 7.96], [1.26, 9.34, 8.6], [10.67, 3.39, 8.67], [4.76, 2.68, 8.76], [7.06, 8.28, 8.34], [2.22, 1.45, 8.92], [8.18, 5.45, 8.62], [9.74, 7.79, 8.52], [3.8, 10.69, 9.01], [6.05, 10.54, 9.1], [0.18, 7.47, 9.16], [0.06, 1.6, 9.35], [5.93, 4.47, 9.28], [9.35, 9.17, 9.59], [3.05, 2.94, 9.43], [9.17, 2.77, 9.42], [3.1, 9.03, 8.9], [6.03, 1.47, 9.03], [11.92, 4.57, 9.14], [0.69, 10.15, 9.99], [5.76, 7.37, 9.18], [3.47, 4.73, 9.54], [9.76, 1.13, 9.59], [8.44, 10.63, 9.63], [2.39, 7.2, 9.64], [4.72, 8.54, 9.92], [7.38, 2.68, 9.45], [1.11, 3.48, 9.91], [11.03, 9.41, 10.12], [0.58, 11.78, 10.46], [5.48, 0.47, 10.44], [6.52, 6.38, 10.48], [11.26, 5.71, 10.38], [8.96, 5.95, 10.74], [3.12, 0.08, 10.49], [9.02, 11.94, 10.64], [2.94, 5.94, 10.72], [8.68, 8.31, 11.04], [9.31, 3.62, 11.04], [2.22, 9.74, 11.0], [3.35, 2.39, 11.12], [6.37, 10.2, 11.61], [0.38, 7.73, 11.7], [5.65, 4.16, 11.62], [11.59, 1.82, 11.66], [1.75, 5.37, 11.9], [10.18, 11.38, 11.89], [4.16, 6.53, 11.86], [7.82, 0.64, 11.82], [1.49, 2.99, 12.27], [10.5, 8.95, 12.37], [4.47, 9.03, 12.13], [7.47, 2.96, 12.29], [5.96, 6.0, 12.22], [5.99, 0.0, 12.17], [11.97, 5.99, 12.23], [11.98, 0.04, 12.27], [10.47, 3.02, 12.26], [1.44, 8.95, 12.36], [7.48, 8.98, 12.23], [4.51, 2.98, 12.28], [10.19, 6.59, 12.62], [1.76, 0.62, 12.64], [7.78, 5.38, 12.59], [4.2, 11.36, 12.56], [5.64, 1.78, 12.9], [11.58, 4.23, 12.86], [6.32, 7.79, 12.84], [0.32, 10.18, 12.92], [3.36, 3.6, 13.45], [2.63, 8.38, 13.45], [9.35, 2.39, 13.45], [8.62, 9.59, 13.45], [3.0, 5.99, 13.74], [8.99, 0.0, 13.74], [3.0, 0.0, 13.74], [8.99, 5.99, 13.74], [11.37, 0.37, 14.02], [6.6, 11.61, 14.02], [5.38, 5.62, 14.02], [0.61, 6.36, 14.02], [7.2, 3.36, 14.63], [4.78, 9.35, 14.63], [10.77, 8.62, 14.63], [1.21, 2.63, 14.63], [8.38, 7.2, 14.87], [2.39, 10.77, 14.87], [3.6, 1.21, 14.87], [9.59, 4.78, 14.87], [0.0, 4.49, 15.24], [5.99, 1.5, 15.24], [5.99, 7.49, 15.24], [0.0, 10.48, 15.24], [3.0, 3.0, 15.24], [8.99, 8.99, 15.24], [3.0, 8.99, 15.24], [8.99, 3.0, 15.24], [0.0, 7.49, 15.24], [5.99, 10.48, 15.24], [5.99, 4.49, 15.24], [0.0, 1.5, 15.24], [9.59, 10.77, 15.6], [3.6, 7.2, 15.6], [2.39, 4.78, 15.6], [8.38, 1.21, 15.6], [10.77, 2.63, 15.84], [1.21, 8.62, 15.84], [7.2, 9.35, 15.84], [4.78, 3.36, 15.84], [6.6, 5.62, 16.45], [11.37, 6.36, 16.45], [0.61, 0.37, 16.45], [5.38, 11.61, 16.45], [3.0, 0.0, 16.73], [8.99, 5.99, 16.73], [3.0, 5.99, 16.73], [8.99, 0.0, 16.73], [2.63, 2.39, 17.02], [3.36, 9.59, 17.02], [8.62, 3.6, 17.02], [9.35, 8.38, 17.02], [0.37, 4.21, 17.62], [6.36, 1.78, 17.62], [11.61, 10.2, 17.62], [5.62, 7.77, 17.62], [7.77, 11.37, 17.86], [4.21, 5.38, 17.86], [10.2, 0.61, 17.86], [1.78, 6.6, 17.86], [7.49, 8.99, 18.23], [4.49, 3.0, 18.23], [10.48, 3.0, 18.23], [1.5, 8.99, 18.23], [0.0, 0.0, 18.23], [0.0, 5.99, 18.23], [5.99, 0.0, 18.23], [5.99, 5.99, 18.23], [4.49, 8.99, 18.23], [7.49, 3.0, 18.23], [1.5, 3.0, 18.23], [10.48, 8.99, 18.23], [4.21, 0.61, 18.6], [7.77, 6.6, 18.6], [1.78, 11.37, 18.6], [10.2, 5.38, 18.6], [11.61, 7.77, 18.84], [5.62, 10.2, 18.84], [0.37, 1.78, 18.84], [6.36, 4.21, 18.84], [9.35, 9.59, 19.44], [8.62, 2.39, 19.44], [3.36, 8.38, 19.44], [2.63, 3.6, 19.44], [8.99, 0.0, 19.73], [3.0, 5.99, 19.73], [8.99, 5.99, 19.73], [3.0, 0.0, 19.73], [5.38, 6.36, 20.01], [0.61, 5.62, 20.01], [11.37, 11.61, 20.01], [6.6, 0.37, 20.01], [1.21, 9.35, 20.62], [10.77, 3.36, 20.62], [4.78, 2.63, 20.62], [7.2, 8.62, 20.62], [2.39, 1.21, 20.86], [8.38, 4.78, 20.86], [9.59, 7.2, 20.86], [3.6, 10.77, 20.86], [5.99, 10.48, 21.23], [0.0, 7.49, 21.23], [0.0, 1.5, 21.23], [5.99, 4.49, 21.23], [8.99, 8.99, 21.23], [3.0, 3.0, 21.23], [8.99, 3.0, 21.23], [3.0, 8.99, 21.23], [5.99, 1.5, 21.23], [0.0, 4.49, 21.23], [0.0, 10.48, 21.23], [5.99, 7.49, 21.23], [3.6, 4.78, 21.59], [9.59, 1.21, 21.59], [8.38, 10.77, 21.59], [2.39, 7.2, 21.59], [4.78, 8.62, 21.83], [7.2, 2.63, 21.83], [1.21, 3.36, 21.83], [10.77, 9.35, 21.83], [0.61, 11.61, 22.44], [5.38, 0.37, 22.44], [6.6, 6.36, 22.44], [11.37, 5.62, 22.44], [8.99, 5.99, 22.72], [3.0, 0.0, 22.72], [8.99, 0.0, 22.72], [3.0, 5.99, 22.72], [8.62, 8.38, 23.01], [9.35, 3.6, 23.01], [2.63, 9.59, 23.01], [3.36, 2.39, 23.01], [6.35, 10.2, 23.63], [0.36, 7.77, 23.61], [5.62, 4.21, 23.62], [11.63, 1.79, 23.6], [1.79, 5.39, 23.87], [10.2, 11.37, 23.85], [4.2, 6.58, 23.89], [7.75, 0.59, 23.85], [1.49, 3.01, 24.17], [10.5, 9.01, 24.16], [4.5, 8.97, 24.18], [7.46, 2.96, 24.15], [5.98, 6.0, 24.22], [5.96, 0.01, 24.22], [0.01, 5.98, 24.21], [0.03, 11.97, 24.2], [10.49, 2.98, 24.18], [1.51, 8.96, 24.19], [7.49, 8.99, 24.21], [4.48, 3.02, 24.2], [10.2, 6.58, 24.63], [1.8, 0.6, 24.6], [7.77, 5.37, 24.6], [4.2, 11.38, 24.63], [5.6, 1.8, 24.83], [11.58, 4.2, 24.84], [6.37, 7.78, 24.85], [0.39, 10.18, 24.8], [3.34, 3.72, 25.36], [2.65, 8.3, 25.38], [9.31, 2.33, 25.31], [8.63, 9.61, 25.4], [2.99, 5.98, 25.88], [8.97, 11.96, 25.71], [2.99, 0.02, 25.81], [8.96, 5.98, 25.74], [11.42, 0.31, 25.96], [6.58, 11.67, 26.03], [5.42, 5.67, 26.05], [0.66, 6.32, 25.99], [7.21, 3.28, 26.61], [4.79, 9.36, 26.6], [10.83, 8.66, 26.55], [1.24, 2.61, 26.56], [8.4, 7.26, 26.84], [2.38, 10.72, 26.83], [3.6, 1.32, 26.81], [9.4, 4.77, 26.97], [11.92, 4.48, 27.18], [5.82, 1.51, 27.24], [6.0, 7.48, 27.24], [0.14, 10.46, 27.16], [3.02, 3.03, 27.04], [9.12, 9.03, 27.1], [2.95, 8.99, 27.05], [8.99, 2.92, 27.01], [0.05, 7.51, 27.13], [5.93, 10.53, 27.17], [6.06, 4.48, 27.19], [11.93, 1.54, 27.08], [9.67, 10.76, 27.56], [3.73, 7.38, 27.73], [2.25, 4.61, 27.77], [8.46, 1.21, 27.59], [10.71, 2.7, 27.47], [1.28, 8.59, 27.7], [7.27, 9.47, 27.73], [4.74, 3.43, 27.63], [6.74, 5.51, 28.46], [11.21, 6.42, 28.23], [5.31, 11.55, 28.47], [8.94, 6.14, 28.76], [9.29, 0.11, 28.74], [9.2, 8.43, 28.99], [2.06, 2.76, 42.98], [0.07, 4.76, 41.88], [10.05, 2.76, 40.7], [0.07, 2.76, 39.47], [10.05, 4.76, 38.26], [0.07, 2.76, 37.15], [2.06, 2.76, 35.94], [0.07, 4.76, 34.85], [10.07, 2.73, 33.67], [0.18, 2.81, 32.5], [10.15, 4.69, 31.6], [0.05, 2.84, 30.2], [6.05, 2.76, 42.98], [4.06, 4.76, 41.88], [2.07, 2.76, 40.7], [4.06, 2.76, 39.47], [2.06, 4.76, 38.26], [4.06, 2.76, 37.15], [6.06, 2.76, 35.94], [4.08, 4.78, 34.86], [2.16, 2.78, 33.64], [4.06, 3.06, 32.33], [2.26, 4.81, 30.0], [4.17, 2.64, 30.09], [10.05, 2.76, 42.98], [8.05, 4.76, 41.88], [6.06, 2.76, 40.7], [8.05, 2.76, 39.47], [6.06, 4.76, 38.26], [8.05, 2.76, 37.15], [10.05, 2.76, 35.94], [8.06, 4.79, 34.83], [6.01, 2.88, 33.62], [8.02, 2.9, 32.48], [6.0, 4.93, 30.6], [8.22, 2.87, 30.19], [2.06, 10.74, 42.98], [0.07, 0.76, 41.88], [10.05, 10.75, 40.7], [0.07, 10.75, 39.47], [10.05, 0.76, 38.26], [0.07, 10.74, 37.15], [2.06, 10.75, 35.94], [0.09, 0.76, 34.86], [11.78, 10.75, 32.72], [0.2, 10.68, 30.4], [10.04, 0.82, 31.56], [11.75, 0.67, 29.32], [6.05, 10.74, 42.98], [4.06, 0.76, 41.88], [2.07, 10.75, 40.7], [4.06, 10.75, 39.47], [2.06, 0.76, 38.26], [4.06, 10.74, 37.15], [6.06, 10.75, 35.94], [4.07, 0.75, 34.81], [2.06, 10.71, 33.58], [4.09, 10.79, 32.28], [2.17, 0.78, 31.31], [4.26, 10.98, 29.78], [10.05, 10.74, 42.98], [8.05, 0.76, 41.88], [6.06, 10.75, 40.7], [8.05, 10.75, 39.47], [6.06, 0.76, 38.26], [8.05, 10.74, 37.15], [10.05, 10.75, 35.94], [8.05, 0.79, 34.87], [6.12, 10.78, 33.59], [8.49, 10.71, 32.83], [6.07, 0.92, 31.43], [7.97, 10.94, 30.55], [2.06, 6.75, 42.98], [0.07, 8.75, 41.88], [10.05, 6.76, 40.7], [0.07, 6.75, 39.47], [10.05, 8.75, 38.26], [0.07, 6.75, 37.15], [2.06, 6.76, 35.94], [0.06, 8.74, 34.85], [9.97, 6.82, 33.61], [0.08, 6.68, 32.49], [10.12, 8.73, 31.27], [11.78, 6.55, 30.07], [6.05, 6.75, 42.98], [4.06, 8.75, 41.88], [2.07, 6.76, 40.7], [4.06, 6.75, 39.47], [2.06, 8.75, 38.26], [4.06, 6.75, 37.15], [6.06, 6.76, 35.94], [4.08, 8.74, 34.76], [2.12, 6.65, 33.6], [4.0, 6.59, 32.15], [2.01, 8.63, 31.22], [3.95, 7.12, 29.58], [10.05, 6.75, 42.98], [8.05, 8.75, 41.88], [6.06, 6.76, 40.7], [8.05, 6.75, 39.47], [6.06, 8.75, 38.26], [8.05, 6.75, 37.15], [10.05, 6.76, 35.94], [8.01, 8.7, 34.83], [6.04, 6.66, 33.49], [8.0, 6.71, 32.08], [5.87, 8.74, 31.39], [7.63, 8.98, 29.35]], "relaxed_positions_A": [[3.44, 8.16, 7.42], [3.05, 6.22, 7.7], [8.24, 7.06, 8.08], [5.26, 6.11, 8.07], [0.71, 5.68, 8.01], [6.47, 0.23, 7.96], [1.26, 9.34, 8.6], [10.67, 3.39, 8.67], [4.76, 2.68, 8.76], [7.06, 8.28, 8.34], [2.22, 1.45, 8.92], [8.18, 5.45, 8.62], [9.74, 7.79, 8.52], [3.8, 10.69, 9.01], [6.05, 10.54, 9.1], [0.18, 7.47, 9.16], [0.06, 1.6, 9.35], [5.93, 4.47, 9.28], [9.35, 9.17, 9.59], [3.05, 2.94, 9.43], [9.17, 2.77, 9.42], [3.1, 9.03, 8.9], [6.03, 1.47, 9.03], [11.92, 4.57, 9.14], [0.69, 10.15, 9.99], [5.76, 7.37, 9.18], [3.47, 4.73, 9.54], [9.76, 1.13, 9.59], [8.44, 10.63, 9.63], [2.39, 7.2, 9.64], [4.72, 8.54, 9.92], [7.38, 2.68, 9.45], [1.11, 3.48, 9.91], [11.03, 9.41, 10.12], [0.58, 11.78, 10.46], [5.48, 0.47, 10.44], [6.52, 6.38, 10.48], [11.26, 5.71, 10.38], [8.96, 5.95, 10.74], [3.12, 0.08, 10.49], [9.02, 11.94, 10.64], [2.94, 5.94, 10.72], [8.68, 8.31, 11.04], [9.31, 3.62, 11.04], [2.22, 9.74, 11.0], [3.35, 2.39, 11.12], [6.37, 10.2, 11.61], [0.38, 7.73, 11.7], [5.65, 4.16, 11.62], [11.59, 1.82, 11.66], [1.75, 5.37, 11.9], [10.18, 11.38, 11.89], [4.16, 6.53, 11.86], [7.82, 0.64, 11.82], [1.49, 2.99, 12.27], [10.5, 8.95, 12.37], [4.47, 9.03, 12.13], [7.47, 2.96, 12.29], [5.96, 6.0, 12.22], [5.99, 0.0, 12.17], [11.97, 5.99, 12.23], [11.98, 0.04, 12.27], [10.47, 3.02, 12.26], [1.44, 8.95, 12.36], [7.48, 8.98, 12.23], [4.51, 2.98, 12.28], [10.19, 6.59, 12.62], [1.76, 0.62, 12.64], [7.78, 5.38, 12.59], [4.2, 11.36, 12.56], [5.64, 1.78, 12.9], [11.58, 4.23, 12.86], [6.32, 7.79, 12.84], [0.32, 10.18, 12.92], [3.36, 3.6, 13.45], [2.63, 8.38, 13.45], [9.35, 2.39, 13.45], [8.62, 9.59, 13.45], [3.0, 5.99, 13.74], [8.99, 0.0, 13.74], [3.0, 0.0, 13.74], [8.99, 5.99, 13.74], [11.37, 0.37, 14.02], [6.6, 11.61, 14.02], [5.38, 5.62, 14.02], [0.61, 6.36, 14.02], [7.2, 3.36, 14.63], [4.78, 9.35, 14.63], [10.77, 8.62, 14.63], [1.21, 2.63, 14.63], [8.38, 7.2, 14.87], [2.39, 10.77, 14.87], [3.6, 1.21, 14.87], [9.59, 4.78, 14.87], [0.0, 4.49, 15.24], [5.99, 1.5, 15.24], [5.99, 7.49, 15.24], [0.0, 10.48, 15.24], [3.0, 3.0, 15.24], [8.99, 8.99, 15.24], [3.0, 8.99, 15.24], [8.99, 3.0, 15.24], [0.0, 7.49, 15.24], [5.99, 10.48, 15.24], [5.99, 4.49, 15.24], [0.0, 1.5, 15.24], [9.59, 10.77, 15.6], [3.6, 7.2, 15.6], [2.39, 4.78, 15.6], [8.38, 1.21, 15.6], [10.77, 2.63, 15.84], [1.21, 8.62, 15.84], [7.2, 9.35, 15.84], [4.78, 3.36, 15.84], [6.6, 5.62, 16.45], [11.37, 6.36, 16.45], [0.61, 0.37, 16.45], [5.38, 11.61, 16.45], [3.0, 0.0, 16.73], [8.99, 5.99, 16.73], [3.0, 5.99, 16.73], [8.99, 0.0, 16.73], [2.63, 2.39, 17.02], [3.36, 9.59, 17.02], [8.62, 3.6, 17.02], [9.35, 8.38, 17.02], [0.37, 4.21, 17.62], [6.36, 1.78, 17.62], [11.61, 10.2, 17.62], [5.62, 7.77, 17.62], [7.77, 11.37, 17.86], [4.21, 5.38, 17.86], [10.2, 0.61, 17.86], [1.78, 6.6, 17.86], [7.49, 8.99, 18.23], [4.49, 3.0, 18.23], [10.48, 3.0, 18.23], [1.5, 8.99, 18.23], [0.0, 0.0, 18.23], [0.0, 5.99, 18.23], [5.99, 0.0, 18.23], [5.99, 5.99, 18.23], [4.49, 8.99, 18.23], [7.49, 3.0, 18.23], [1.5, 3.0, 18.23], [10.48, 8.99, 18.23], [4.21, 0.61, 18.6], [7.77, 6.6, 18.6], [1.78, 11.37, 18.6], [10.2, 5.38, 18.6], [11.61, 7.77, 18.84], [5.62, 10.2, 18.84], [0.37, 1.78, 18.84], [6.36, 4.21, 18.84], [9.35, 9.59, 19.44], [8.62, 2.39, 19.44], [3.36, 8.38, 19.44], [2.63, 3.6, 19.44], [8.99, 0.0, 19.73], [3.0, 5.99, 19.73], [8.99, 5.99, 19.73], [3.0, 0.0, 19.73], [5.38, 6.36, 20.01], [0.61, 5.62, 20.01], [11.37, 11.61, 20.01], [6.6, 0.37, 20.01], [1.21, 9.35, 20.62], [10.77, 3.36, 20.62], [4.78, 2.63, 20.62], [7.2, 8.62, 20.62], [2.39, 1.21, 20.86], [8.38, 4.78, 20.86], [9.59, 7.2, 20.86], [3.6, 10.77, 20.86], [5.99, 10.48, 21.23], [0.0, 7.49, 21.23], [0.0, 1.5, 21.23], [5.99, 4.49, 21.23], [8.99, 8.99, 21.23], [3.0, 3.0, 21.23], [8.99, 3.0, 21.23], [3.0, 8.99, 21.23], [5.99, 1.5, 21.23], [0.0, 4.49, 21.23], [0.0, 10.48, 21.23], [5.99, 7.49, 21.23], [3.6, 4.78, 21.59], [9.59, 1.21, 21.59], [8.38, 10.77, 21.59], [2.39, 7.2, 21.59], [4.78, 8.62, 21.83], [7.2, 2.63, 21.83], [1.21, 3.36, 21.83], [10.77, 9.35, 21.83], [0.61, 11.61, 22.44], [5.38, 0.37, 22.44], [6.6, 6.36, 22.44], [11.37, 5.62, 22.44], [8.99, 5.99, 22.72], [3.0, 0.0, 22.72], [8.99, 0.0, 22.72], [3.0, 5.99, 22.72], [8.62, 8.38, 23.01], [9.35, 3.6, 23.01], [2.63, 9.59, 23.01], [3.36, 2.39, 23.01], [6.35, 10.2, 23.62], [0.36, 7.76, 23.6], [5.62, 4.22, 23.61], [11.63, 1.78, 23.59], [1.78, 5.39, 23.86], [10.2, 11.37, 23.84], [4.2, 6.58, 23.89], [7.75, 0.58, 23.84], [1.49, 3.01, 24.19], [10.5, 9.01, 24.18], [4.51, 8.97, 24.2], [7.46, 2.96, 24.17], [5.98, 6.0, 24.22], [5.96, 0.01, 24.23], [0.01, 5.98, 24.22], [0.03, 11.97, 24.21], [10.49, 2.98, 24.18], [1.51, 8.96, 24.2], [7.49, 8.99, 24.21], [4.48, 3.02, 24.21], [10.2, 6.58, 24.62], [1.8, 0.6, 24.59], [7.77, 5.38, 24.6], [4.2, 11.38, 24.62], [5.6, 1.8, 24.82], [11.58, 4.2, 24.84], [6.38, 7.78, 24.84], [0.39, 10.18, 24.8], [3.33, 3.72, 25.36], [2.66, 8.3, 25.38], [9.31, 2.32, 25.31], [8.64, 9.62, 25.4], [2.99, 5.98, 25.9], [8.97, 11.96, 25.73], [2.99, 0.02, 25.81], [8.96, 5.99, 25.75], [11.42, 0.32, 25.96], [6.57, 11.66, 26.03], [5.43, 5.68, 26.04], [0.64, 6.32, 26.0], [7.22, 3.28, 26.6], [4.79, 9.35, 26.61], [10.84, 8.66, 26.56], [1.23, 2.6, 26.55], [8.41, 7.26, 26.84], [2.38, 10.71, 26.82], [3.6, 1.33, 26.8], [9.42, 4.78, 26.97], [11.91, 4.48, 27.19], [5.81, 1.52, 27.27], [6.02, 7.47, 27.25], [0.15, 10.47, 27.21], [3.02, 3.04, 27.04], [9.12, 9.03, 27.11], [2.95, 8.99, 27.06], [8.99, 2.92, 27.0], [0.06, 7.51, 27.15], [5.94, 10.52, 27.18], [6.06, 4.49, 27.16], [11.94, 1.53, 27.09], [9.67, 10.78, 27.57], [3.71, 7.37, 27.73], [2.23, 4.6, 27.77], [8.45, 1.21, 27.58], [10.71, 2.69, 27.47], [1.29, 8.59, 27.69], [7.28, 9.47, 27.73], [4.75, 3.45, 27.58], [6.74, 5.5, 28.45], [11.24, 6.43, 28.28], [5.3, 11.54, 28.46], [8.95, 6.14, 28.78], [9.29, 0.13, 28.75], [9.2, 8.42, 28.98], [2.06, 2.75, 43.0], [0.07, 4.75, 41.9], [10.05, 2.76, 40.72], [0.07, 2.75, 39.49], [10.05, 4.75, 38.28], [0.07, 2.75, 37.17], [2.06, 2.76, 35.96], [0.08, 4.75, 34.89], [10.05, 2.71, 33.7], [0.16, 2.77, 32.55], [10.14, 4.68, 31.65], [0.04, 2.84, 30.25], [6.05, 2.75, 43.0], [4.06, 4.75, 41.9], [2.06, 2.76, 40.72], [4.06, 2.75, 39.49], [2.06, 4.75, 38.28], [4.06, 2.75, 37.17], [6.06, 2.76, 35.96], [4.08, 4.77, 34.9], [2.16, 2.81, 33.66], [4.04, 3.1, 32.35], [2.23, 4.8, 30.0], [4.12, 2.56, 30.14], [10.05, 2.75, 43.0], [8.05, 4.75, 41.9], [6.06, 2.76, 40.72], [8.05, 2.75, 39.49], [6.06, 4.75, 38.28], [8.05, 2.75, 37.17], [10.05, 2.76, 35.96], [8.04, 4.76, 34.85], [5.98, 2.85, 33.64], [8.0, 2.88, 32.5], [6.04, 4.86, 30.54], [8.26, 2.83, 30.22], [2.06, 10.74, 43.0], [0.07, 0.76, 41.9], [10.05, 10.74, 40.72], [0.07, 10.74, 39.49], [10.05, 0.76, 38.28], [0.07, 10.74, 37.17], [2.06, 10.74, 35.96], [0.1, 0.76, 34.9], [11.89, 10.72, 32.7], [0.14, 10.64, 30.37], [10.03, 0.8, 31.59], [11.77, 0.68, 29.35], [6.05, 10.74, 43.0], [4.06, 0.76, 41.9], [2.06, 10.74, 40.72], [4.06, 10.74, 39.49], [2.06, 0.76, 38.28], [4.06, 10.74, 37.17], [6.06, 10.74, 35.96], [4.06, 0.74, 34.88], [2.12, 10.72, 33.63], [4.06, 10.77, 32.19], [2.12, 0.78, 31.38], [4.23, 10.99, 29.75], [10.05, 10.74, 43.0], [8.05, 0.76, 41.9], [6.06, 10.74, 40.72], [8.05, 10.74, 39.49], [6.06, 0.76, 38.28], [8.05, 10.74, 37.17], [10.05, 10.74, 35.96], [8.03, 0.8, 34.9], [6.02, 10.77, 33.64], [8.28, 10.7, 32.79], [6.07, 0.92, 31.49], [7.94, 10.95, 30.51], [2.06, 6.74, 43.0], [0.07, 8.74, 41.9], [10.05, 6.75, 40.72], [0.07, 6.75, 39.49], [10.05, 8.74, 38.28], [0.07, 6.74, 37.17], [2.06, 6.75, 35.96], [0.09, 8.72, 34.89], [9.98, 6.83, 33.64], [0.1, 6.65, 32.51], [10.08, 8.72, 31.32], [11.79, 6.62, 30.1], [6.05, 6.74, 43.0], [4.06, 8.74, 41.9], [2.06, 6.75, 40.72], [4.06, 6.75, 39.49], [2.06, 8.74, 38.28], [4.06, 6.74, 37.17], [6.06, 6.75, 35.96], [4.07, 8.74, 34.85], [2.16, 6.67, 33.61], [4.01, 6.53, 32.1], [2.0, 8.63, 31.24], [3.94, 7.12, 29.57], [10.05, 6.74, 43.0], [8.05, 8.74, 41.9], [6.06, 6.75, 40.72], [8.05, 6.75, 39.49], [6.06, 8.74, 38.28], [8.05, 6.74, 37.17], [10.05, 6.75, 35.96], [8.0, 8.71, 34.9], [6.03, 6.64, 33.51], [7.96, 6.68, 32.06], [5.9, 8.72, 31.43], [7.63, 8.96, 29.36]], "largest_force_eV_per_A": 0.057}, "notes_on_the_results": {"warnings": ["Y₃Al₅O₁₂'s bare levels, and so the dipole, are those of its partly filled plane, and may be far from a real surface's. So may the line-up, where the crystals hardly bond.", "The joined cell has rearranged, moving an atom of Si in YSi₂ by 2.3 Å, and another search could end elsewhere."]}, "run_times": ["structure search with the learned potential PET-MAD and D3 (388 atoms): 2,242 s on 16 vCPUs (AMD EPYC).", "r²SCAN+rVV10 potentials and edges of a bulk crystal in our DFT code (80 atoms): 13 s on 16 vCPUs (AMD EPYC).", "HSE06 band edges of a bulk crystal in our DFT code (80 atoms): 28 s on 60 vCPUs (AMD EPYC).", "r²SCAN+rVV10 relaxation of a slab in our DFT code, 3 runs (108 to 388 atoms): 165 to 2,779 s each on 16 vCPUs (AMD EPYC, Intel Xeon).", "r²SCAN+rVV10 single point of a slab in our DFT code, 3 runs (108 to 388 atoms): 79 to 650 s each on 16 vCPUs (Intel Xeon)."]}